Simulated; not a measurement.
{"title": "Diffusion of Be through V₂AlC, as an interstitial", "series": ["Be in conducting carbides, between the sites", "Guests in V₂AlC, between the sites"], "method": "Plane-wave PAW DFT in our DFT code, in a neutral periodic cell of the ideal crystal, of fixed size, at 0 K, with no zero-point energy or spin–orbit coupling. The learned potential PET-OMat-S 1.0 proposed starting structures, and gives none of the values. r²SCAN relaxed them with quicker settings: a 2×2×2 k-mesh, a smearing of 0.2 eV, coarser grids, larger cores for a host's late metals, and plane waves that fade out around 390 eV. r²SCAN's energies are single points at those structures, on a 6×6×5 mesh (interpolated from a coarser one) with that cutoff at 390 eV and a search for lower electronic and magnetic states, and are extrapolated from a smearing of 0.1 eV to none. PBEsol, RPBE and optB86b-vdW gave single points on the coarse mesh, with spin only where r²SCAN has moments and with those structures stretched to each one's own lattice, and take r²SCAN's correction for the mesh.", "search": "The potential found 13 forms and tried 42 paths between them. r²SCAN then made 10 relaxations, screened the saddles that could matter by single points, and made 4 climbing-image elastic bands, from bent starts. No saddle's vibrations were calculated. The search lets the guest push out a host atom that stays near, but adds no other defect to the ideal crystal. This is diffusion through the perfect lattice, while in a real film grain boundaries are often much faster.", "definitions": "The migration barrier is the highest saddle of the lowest path found on which the guest can travel without end, over the defect's lowest form. The highest saddle over the guest's own element is the solution energy plus the barrier. The guest comes from hexagonal close-packed Be. The host's formation energy takes its carbon from diamond. A relaxation volume is by how much the defect would swell the crystal at a fixed shape (which the bulk modulus also assumes), and directions are on the conventional cell's three axes.", "known_errors": "Interstitials' barriers in compounds haven't been checked against measurements. In tests, a final mesh 1.6 times as dense moved 9 barriers by 0.01 eV on average (0.4% of their size, and 0.03 eV at most), and 21 vacancies' formation energies by 0.03 eV on average (1.4% of their size, and 0.13 eV at most). Cells of twice the size moved 14 barriers by 0.09 eV on average (3.0% of their size, and 0.39 eV at most), and 12 vacancies' formation energies by 0.07 eV on average (2.3% of their size, and 0.29 eV at most). VASP in our DFT code's place moved 7 barriers by 0.01 eV on average (0.3% of their size, and 0.02 eV at most), and 4 vacancies' formation energies by 0.01 eV on average (0.3% of their size, and 0.02 eV at most). The search can miss a lower path or form. Of 53 routes that a test searched again, twice as hard and with other potentials, 4 ended with a saddle or a resting form over 0.1 eV lower, and 2 with one that much higher, by up to 23% of the barrier. ", "host": {"name": "V₂AlC", "structure": "layered MAX phase", "space_group": "P6_3/mmc (194)", "r²SCAN lattice constants, Å": [2.886, 2.886, 13.119], "r²SCAN bulk modulus, GPa": 185, "supercell": "128 sites, at least 11.54 Å from their images", "formation energy, eV per atom": {"r²SCAN": -0.62, "PBEsol": -0.58, "RPBE": -0.56, "optB86b-vdW": -0.57}}, "values": {"migration barrier, eV": {"r²SCAN": 1.04, "PBEsol": 0.99, "RPBE": 0.93, "optB86b-vdW": 0.96}, "solution energy, eV": {"r²SCAN": 1.91, "PBEsol": 1.92, "RPBE": 1.83, "optB86b-vdW": 1.81}, "highest saddle over the guest's own element, eV": {"r²SCAN": 2.95, "PBEsol": 2.91, "RPBE": 2.76, "optB86b-vdW": 2.77}, "directions": "That barrier is for travel within the (0 0 1) plane or any equivalent.", "migration barrier in all three dimensions (an upper bound), eV": {"r²SCAN": 3.51, "PBEsol": 3.49, "RPBE": 3.31, "optB86b-vdW": 3.4}, "agreement": "r²SCAN, PBEsol, RPBE and optB86b-vdW put the migration barrier from 0.93 to 1.04 eV, a spread of 11% of r²SCAN's value."}, "rates": {"about": "Each is log₁₀ of a rate in s⁻¹, as ν exp(−E/kT) with that functional's energy. ν is 8.2 THz, the frequency in a sine-shaped well of the limiting hop's r²SCAN height, length and mass. That leaves out the entropy and the number of equivalent hops, which can add two or more decades, and an error of 0.1 eV is 0.75 decades at 400 °C.", "one interstitial's passages over the highest saddle": {"100 °C": {"r²SCAN": -1.1, "PBEsol": -0.5, "RPBE": 0.4, "optB86b-vdW": -0.1}, "400 °C": {"r²SCAN": 5.1, "PBEsol": 5.5, "RPBE": 6.0, "optB86b-vdW": 5.7}, "800 °C": {"r²SCAN": 8.0, "PBEsol": 8.3, "RPBE": 8.5, "optB86b-vdW": 8.4}}}, "the lowest form, in r²SCAN": {"form": "The guest lies off the sites, 1.66 Å from the nearest.", "guest's nearest atoms' distances, Å": {"Al": [2.1, 2.1, 2.1], "V": [2.65, 2.65, 2.65, 2.65, 2.65, 2.65]}, "guest's moment, μB": 0.0, "relaxation volume, Å³": 6.4, "atoms around the guest (x y z from it, Å)": "Al 1.81 1.05 0.00; Al 0.00 -2.10 0.00; Al -1.81 1.05 0.00; V 1.42 -0.82 -2.08; V 0.00 1.64 -2.08; V 1.42 -0.82 2.08; V 0.00 1.64 2.08; V -1.42 -0.82 -2.08; V -1.42 -0.82 2.08; C 0.00 0.00 -3.24; C 0.00 0.00 3.24; Al 2.94 -1.69 0.00; Al 0.00 3.39 0.00; Al -2.94 -1.70 0.00"}, "the highest saddle, in r²SCAN": {"on a hop in which": "the guest moves 2.88 Å", "guest's nearest atoms' distances, Å": {"Al": [2.08, 2.32, 2.32], "V": [2.38, 2.38]}, "guest's moment, μB": 0.0, "relaxation volume, Å³": 9.1, "atoms around the guest (x y z from it, Å)": "Al -1.80 1.04 0.00; Al 2.29 0.36 0.00; Al 0.83 -2.17 0.00; V 0.83 -0.48 -2.18; V 0.83 -0.48 2.18; Al 0.81 2.85 0.00; Al -2.07 -2.13 0.00; V -0.64 2.03 -2.12; V -2.08 -0.47 -2.12; V -0.64 2.03 2.12; V -2.09 -0.47 2.12"}, "path": {"about": "Energies here are r²SCAN's with the quicker settings, over form A, which is the lowest with the final ones. These hops can be repeated without end, and each round advances the guest by 2.5 Å along [2 1 0] on average.", "forms": {"A": {"energy, eV": 0.0, "form": "The guest lies off the sites, 1.66 Å from the nearest."}}, "hops": [{"from": "A", "to": "A", "in which": "the guest moves 2.88 Å", "top, eV": 1.04}]}, "run_times": ["r²SCAN relaxation of the perfect supercell, in our DFT code (128 atoms): 65 s on 16 vCPUs (AMD EPYC).", "r²SCAN single points at the full cutoff, on the fine mesh with a search for lower electronic states, and on the coarse mesh, in our DFT code (128 atoms): 1,558 s on 16 vCPUs (AMD EPYC).", "single points in PBEsol, RPBE, optB86b-vdW, in our DFT code (128 atoms): 207 s on 8 vCPUs (AMD EPYC).", "relaxations of a reference crystal or molecule in each functional, in our DFT code, 10 runs (1 to 8 atoms): 4 to 51 s each on 8 vCPUs (AMD EPYC, Intel Xeon).", "a search for forms and paths with the learned potential PET-OMat-S 1.0, which only proposes structures (129 atoms): 863 s on 8 vCPUs (AMD EPYC).", "a stretch of the search for the lowest path, which is many r²SCAN relaxations and elastic bands, in our DFT code (129 atoms): 170 s on one H100.", "r²SCAN single points at the full cutoff, on the fine mesh with a search for lower electronic states, and on the coarse mesh, in our DFT code, 3 runs (129 atoms): 50 to 66 s each on one H100.", "single points in PBEsol, RPBE, optB86b-vdW, in our DFT code (129 atoms): 42 s on one H100."]}